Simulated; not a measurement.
{"series": "Pairs of N on a site of O with a defect on a site of Zr in zircon-type ZrSiO4, at the charge 0", "what_changes": "the partner", "about": "These values are gathered from the members' own records, and the series may have further members that aren't given here. A pair of members is compared in the methods that have both. The methods disagree on it if two put it in opposite orders, each by more than any stated margin, and it's otherwise too close to tell if one is within that margin. Signs are counted likewise. A percentage is null where the mean size is within the margin. Agreement between methods doesn't show that they're right.", "quantities": [{"quantity": "the relaxation volume, in Å³", "methods_and_checks": ["Plane-wave PAW DFT, from supercells' stresses, with each method on its own lattice. Against measurements, and as a share of their mean size, HSE06 missed the volumes of 12 dopants in Si, Ge, GaAs and diamond by 20% on average, the pressure shifts of 16 levels in Si, Ge, GaAs and InP by 19%, and the traceless dipoles of 6 defects in Si and diamond by 26%, with every clear sign right. Most of those levels' shifts are largely the band's own. No other host was checked, and so no oxide or nitride."], "members": [{"member": "La on a site of Zr", "HSE06": 20.0, "DD-r²SCAN": 19.9, "r²SCAN": 19.7}, {"member": "Y on a site of Zr", "HSE06": 11.1, "DD-r²SCAN": 11.0, "r²SCAN": 10.7}], "agreement": {"margin": 0.7, "all methods": {"on_each_member's_sign": {"agree": 2, "disagree": 0}, "on_each_pair's_order": {"agree": 1, "disagree": 0}}, "DD-r²SCAN against HSE06": {"on_each_member's_sign": {"agree": 2, "disagree": 0}, "on_each_pair's_order": {"agree": 1, "disagree": 0}, "mean_difference": -0.1, "mean_absolute_difference_as_percent_of_the_mean_size": 0.6, "mean_absolute_difference_in_changes_between_members_as_percent_of_their_mean_size": 0.0}, "r²SCAN against HSE06": {"on_each_member's_sign": {"agree": 2, "disagree": 0}, "on_each_pair's_order": {"agree": 1, "disagree": 0}, "mean_difference": -0.35, "mean_absolute_difference_as_percent_of_the_mean_size": 2.3, "mean_absolute_difference_in_changes_between_members_as_percent_of_their_mean_size": 1.1}}}]}